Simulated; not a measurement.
{"formula": "Tl4AtBr3", "space_group": "Cmmm", "property": "Bader charges", "method": {"name": "r²SCAN+rVV10, with Bader's analysis of the density", "program": "our DFT code", "known_error": "In our tests on over 100 crystals, our DFT code's and VASP's mean charges of an element differed by 0.01 e in the median, and by about 0.3 e at most, in perchlorates, where our DFT code's match a calculation with all the electrons."}, "notes": ["A Bader charge is not an oxidation state: in a salt it's usually smaller, and in an alloy it also counts how the atoms share the space.", "Our own script averages the atoms' charges, and gives any maximum of the density on a bond between two like atoms of a non-metal or metalloid to those atoms.", "The values leave out spin–orbit coupling.", "The remaining notes are on the crystal's structure and ground state.", "Nearly all the compounds of At from which the hull is built are copies of like elements' compounds, so a missing competing phase is likelier than usual.", "Spin–orbit coupling, left out unless a result names it, is strong in At. In our r²SCAN tests it raised four astatides' formation energies by 0.2 eV per At atom, lowered KAtF₄'s by as much, and narrowed the astatides' gaps by up to 0.9 eV.", "Without spin–orbit coupling, the gap in r²SCAN+rVV10 of a halide of Tl or Pb is typically about 10% too narrow.", "With spin–orbit coupling a gap in r²SCAN+rVV10 is usually too narrow, so it needn't be nearer the real one than the gap without."], "values": {"mean_charges_e": {"Tl": 0.63, "At": -0.5, "Br": -0.68}, "mean_basin_volumes_Å3": {"Tl": 33.3, "At": 51.6, "Br": 39.6}}, "structure": {"cell": {"a": 9.446, "b": 13.449, "c": 4.782}, "sites": [["Tl", "4g", 0.234, 0, 0], ["Tl", "4j", 0, 0.2424, 0.5], ["At", "2c", 0.5, 0, 0.5], ["Br", "2d", 0, 0, 0.5], ["Br", "4e", 0.25, 0.25, 0]], "relaxed_in": "r²SCAN+rVV10", "starting_structure": "a guess, made by putting other elements into another crystal's structure, with its cell estimated from like compounds, by learned potentials and a fit to DFT's volumes"}, "ground_state": {"method": "r²SCAN+rVV10", "program": "our DFT code", "energy_above_hull_meV_per_atom": 39, "magnetic_order": "none"}, "run_times": {"this_property": ["Our DFT code, r²SCAN+rVV10 single point with Bader charges (8 atoms, 120 k-points): 37 s on 4 vCPUs (Intel Xeon)."]}}